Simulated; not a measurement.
{"formula": "Nb2Pt3S8", "space_group": "Pbam", "property": "elastic stiffness", "method": {"name": "r²SCAN, from the stresses under strains of about 1% with the atoms relaxed, at 0 K", "program": "dft", "known_error": "In our tests of r²SCAN on semiconductors and insulators without moments, the bulk modulus was typically 6% from the measured one (167 crystals), and the shear modulus 4%, mostly too high (57)."}, "notes": ["The constants are the independent ones, in Voigt's notation, with x along a and y in the plane of a and b.", "The first three moduli are a polycrystal's, as Hill's means of Reuss's and Voigt's bounds, and they give the sound speeds and the Debye temperature. The hydrostatic bulk modulus is a single crystal's, in the limit of zero pressure. The minimum conductivity is Cahill's estimate of what vibrations alone would carry in the same solid fully disordered, at high temperature, and isn't the crystal's.", "An elastically stable crystal can still have unstable vibrations.", "The values leave out spin–orbit coupling."], "values": {"bulk_modulus_GPa": 34.0, "shear_modulus_GPa": 25.4, "young_modulus_GPa": 61.1, "poisson_ratio": 0.2, "elastically_stable": true, "elastic_constants_GPa": {"C11": 40.4, "C12": 15.9, "C13": 11.5, "C22": 57.8, "C23": 14.7, "C33": 165, "C44": 14.7, "C55": 20.1, "C66": 37.1}, "density_g_per_cm3": 6.36, "hydrostatic_bulk_modulus_GPa": 29.3, "bulk_modulus_bounds_GPa": [29.3, 38.6], "shear_modulus_bounds_GPa": [21.8, 29.1], "universal_anisotropy_index": 2.0, "bulk_over_shear_modulus": 1.33, "young_moduli_along_x_y_z_GPa": [35.7, 50.9, 160], "linear_compressibilities_along_x_y_z_per_TPa": [19.4, 11.0, 3.72], "longitudinal_sound_speed_km_per_s": 3.27, "transverse_sound_speed_km_per_s": 2.0, "mean_sound_speed_km_per_s": 2.21, "debye_temperature_K": 240, "minimum_lattice_thermal_conductivity_W_per_m_K": 0.54}, "structure": {"cell": {"a": 10.62, "b": 14.566, "c": 3.471}, "sites": [["Pt", "2a", 0, 0, 0], ["Pt", "4g", 0.1421, 0.2741, 0], ["Nb", "4h", 0.197, 0.8761, 0.5], ["S", "4g", 0.0301, 0.8419, 0], ["S", "4g", 0.2201, 0.999, 0], ["S", "4h", 0.0716, 0.371, 0.5], ["S", "4h", 0.2362, 0.7098, 0.5]], "relaxed_in": "r²SCAN", "starting_structure": "a guess, made by putting other elements into another crystal's structure, and relaxing or resizing it with learned potentials"}, "ground_state": {"method": "r²SCAN", "program": "dft", "energy_above_hull_meV_per_atom": 0, "magnetic_order": "none"}, "notes_on_the_results": {"notes": ["The remaining notes are on the crystal's structure and ground state.", "At its size, the gap in r²SCAN is typically 20 to 40% too narrow, by our tests, and can be under half the real one."]}, "run_times": {"this_property": ["r²SCAN relaxation in a fixed cell for the elastic constants, 7 runs (26 atoms, 96 k-points): from 19 s (4 steps) to 58 s (5 steps) on 16 vCPUs (AMD EPYC), summing to 5.5 min.", "r²SCAN single point for the elastic constants (26 atoms, 96 k-points): 16 s on 16 vCPUs (AMD EPYC).", "Together these used 91 vCPU-minutes."]}}